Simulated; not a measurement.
{"material": "Pm-3m LiTl(111) on P6₃/mmc Li₃P(0001)", "family": "metals on semiconductors and insulators", "design": {"substrate": "Li3P", "film": "LiTl", "fit": 1}, "method": "One abrupt interface between two stoichiometric slabs in vacuum, at 0 K, with the film strained to the substrate. Indices are on the axes of each space group's standard setting. Each crystal was relaxed beforehand in r²SCAN+rVV10 in VASP. The learned potential PET-MAD ranked its faces and endings, and with D3 chose the arrangement, and but for magnetic metals and some other magnets set the film's thinning and inner displacements and each slab's far face, which DFT holds as they are. r²SCAN+rVV10 in our DFT code (PAW, 480 eV, dipole correction) relaxed up to 6 Å on each side of the interface, and the same atoms of each slab alone, for up to three pairs of endings. The values are those of the pair with the highest work of separation less the cost of its two cuts, which is the potential's less what the bare slabs gain in DFT. Band edges are those of the unstrained bulk crystals in HSE06, plus any spin–orbit shift from r²SCAN in VASP, lined up by the atoms' potentials in each slab's middle, and followed to the interface along any field there.", "check_against_measurements": {"summary": "The barriers were compared with published measurements on 249 pairs, whatever face was measured and with a pair's two barriers related by its measured gap, and were 0.45 eV off for electrons and 0.53 for holes (root mean square), with the largest misses on wide gaps. Their differences between two substrates under one metal beat predicting none, though for electrons only narrowly without the gaps of over 5 eV, but those between two metals on one substrate didn't: they were 0.44 eV off against 0.38, though 70% of those measured at 0.2 eV or more had the right sign. The works were compared with those of 62 pairs, mostly from liquid drops on ceramics or glass and then raised by 28% (the median by which the solid metals' calculated surface energies exceed their liquids' measured surface tensions), and were 0.76 J/m² too high on average, most of all on nitrides, SiC and diamond, and their differences were worse than predicting none (1.04 against 0.54 J/m²). The dipole is unchecked. Where two metals' barriers were calculated to differ by 0.65 eV or more, the measured difference was typically a third of that, so a ranking of metals is the calculation's, and may not hold in real contacts. The 25 electron barriers that were calculated at 0.6 eV or less, with 1.5 eV or more for holes, were 0.5 eV too low on average. About a fifth of the library was added after this comparison: most of its magnets, ordered alloys and semimetals, every crystal of over 24 atoms, and those with Pr, Nd or a noble gas. Eleven electron barriers with those metals, seven of them Cr's, were then 0.77 eV off, or 0.43 without Cr on BN, which was 2.2 eV too low. Three more were stopped unfinished.", "properties": {"electron barrier": {"bar": "missed, with an error in a change of substrate of 0.63 eV, against a bar of 0.40 and 1.31 for predicting no change", "least_change_taken_as_resolved": "0.65 eV"}, "hole barrier": {"bar": "missed, with an error in a change of substrate of 0.80 eV, against a bar of 0.40 and 1.71 for predicting no change", "least_change_taken_as_resolved": "0.8 eV"}}, "failed": {"a barrier's change between two metals on one substrate": "an error of 0.44 eV, against a bar of 0.40 and 0.38 for predicting no change", "work of separation": "an error in a change of 1.04 J/m², against a bar of 0.45 and 0.54 for predicting no change"}}, "known_limit": "Against measurements of liquid metals on crystals with a gap, this method's works of separation did worse than predicting no change. They are those of ideal, clean faces, and can be many times the measured ones, above all on diamond, SiC and nitrides.", "warnings": ["Nothing tests how far the two crystals would react in time, or whether this interface could be grown. Other faces, endings or oxygen contents can give very different values."], "substrate": {"formula": "Li3P", "space_group": "P6_3/mmc", "lattice_lengths_A": [4.221, 4.221, 7.534], "face": "(0001)", "cells_in_the_ending": 1, "outer_planes_before_relaxing": "Li, LiP at 1.3 Å, Li at 2.5 Å", "on_the_relaxed_bare_face": "each element's outermost atom lies at a depth of 0.0 Å for Li and 1.1 Å for P", "hse06_gap_eV": 1.28, "r2scan_rvv10_gap_without_spin_orbit_coupling_eV": 1.05, "spin_orbit_coupling_included": false, "bare_ionisation_energy_eV": 3.4, "bare_electron_affinity_eV": 2.11}, "film": {"formula": "LiTl", "space_group": "Pm-3m", "lattice_lengths_A": [3.43, 3.43, 3.43], "face": "(111)", "cells_in_the_ending": 1, "outer_planes_before_relaxing": "Li, Tl at 1.0 Å, Li at 2.0 Å, Tl at 3.0 Å", "on_the_relaxed_bare_face": "each element's outermost atom lies at a depth of 0.0 Å for Li and 0.9 Å for Tl", "note": "The lattice lengths are the unstrained crystal's, and the bare levels the strained film's.", "bare_work_function_eV": 3.15}, "fit": "3 cells of LiTl(111) on 4 of Li₃P(0001), with [11-2] along [11-20], in 61.7 Å² and 132 atoms; the film is strained by +0.5% and +0.5% in the plane and +0.1% along its normal", "values": {"electron_barrier_eV": 0.2, "hole_barrier_eV": 1.08, "work_of_separation_J_per_m2": 0.74, "shortest_distance_across_A": 2.51, "interface_dipole_eV": 0.84}, "standard_errors": {"work_of_separation_J_per_m2": 0.01, "electron_barrier_eV": 0.05, "hole_barrier_eV": 0.05, "interface_dipole_eV": 0.37, "shortest_distance_across_A": 0.14}, "definitions": {"electron_barrier_eV": "The substrate's conduction edge less the Fermi level.", "hole_barrier_eV": "The Fermi level less the substrate's valence edge.", "work_of_separation_J_per_m2": "The energy to part the interface into two relaxed slabs, with the film still strained.", "shortest_distance_across_A": "The shortest distance between an atom of the substrate and one of the film.", "interface_dipole_eV": "How far joining raises the film's levels against the substrate's, from where a common vacuum level puts them.", "standard_errors": "Rough allowances for tied endings, a field in a slab, charge in r²SCAN's bands or a semimetal's gap on the k-mesh. They aren't statistical, and leave out the method's own error."}, "search": ["the learned potential PET-MAD, with D3's dispersion, relaxed 32 placings of 2 pairs of endings, and has a work of separation of 0.97 J/m² for this one", "Li₃P ends, before relaxing and in one cell of its face, in Li, LiP at 1.3 Å, Li at 2.5 Å", "LiTl ends, before relaxing and in one cell of its face, in Li, Tl at 1.0 Å, Li at 2.0 Å, Tl at 3.0 Å"], "other_endings": ["in the same DFT with LiTl ending in Tl, Li at 1.0 Å, Tl at 2.0 Å, Li at 3.0 Å, which ranks 0.02 J/m² behind: electron barrier 0.11 eV, hole barrier 1.17 eV, dipole +1.58 eV and work of separation 0.71 J/m², with a bare work function of 3.80 eV for LiTl and Li–P nearest across (its joined cell's furthest atom, of Li, moved 0.93 Å)", "another pair of endings ties with the first, in this ranking or in the potential's alone, so its values could have come first"], "bonding": "shortest distance across 2.51 Å (Li–P, the film's atom first); contacts within 1.17 times their covalent radii and 0.7 Å of both atoms' shortest: Li–P 4.9 per nm² at 2.51–2.54 Å, Li–Li 9.7 per nm² at 2.67–2.77 Å, Tl–Li 8.1 per nm² at 2.84–3.08 Å", "structure": {"cell_A": [[8.442, 0.0, 0.0], [-4.221, 7.311, 0.0], [0.0, 0.0, 48.0]], "symbols": "Li Li P Li Li Li P Li Li Li P Li Li Li P Li Li Li P Li Li Li P Li Li Li P Li Li Li P Li Li Li P Li Li Li P Li Li Li P Li Li Li P Li Li Li P Li Li Li P Li Li Li P Li Li Li P Li Li Li P Li Li Li P Li Li Li P Li Li Li P Li Li Li P Li Li Li P Li Li Li P Li Li Li P Li Tl Li Tl Li Tl Li Tl Li Tl Li Tl Li Tl Li Tl Li Tl Li Tl Li Tl Li Tl Li Tl Li Tl Li Tl Li Tl Li Tl Li Tl Li", "substrate_atoms": 96, "positions_from_the_learned_potential_A": [[2.11, 1.22, 7.46], [4.22, 7.31, 8.71], [-0.0, 2.44, 8.59], [2.11, 1.22, 9.88], [-0.0, 2.44, 11.12], [0.0, 0.0, 12.36], [2.11, 1.22, 12.36], [0.0, 2.44, 13.61], [2.11, 1.22, 14.87], [0.0, 0.0, 16.12], [0.0, 2.44, 16.12], [2.11, 1.22, 17.37], [0.0, 2.44, 18.64], [0.0, 0.0, 19.89], [2.11, 1.22, 19.89], [0.0, 2.44, 21.14], [2.11, 1.22, 22.41], [8.44, 0.0, 23.61], [-0.0, 2.44, 23.65], [2.11, 1.22, 24.85], [0.08, 2.51, 26.14], [0.02, 0.05, 27.18], [2.11, 1.2, 27.38], [-0.25, 2.66, 28.63], [0.0, 4.88, 7.46], [6.33, 3.66, 8.71], [-2.11, 6.09, 8.59], [-0.0, 4.87, 9.88], [-2.11, 6.09, 11.12], [-2.11, 3.66, 12.36], [0.0, 4.87, 12.36], [-2.11, 6.09, 13.61], [0.0, 4.87, 14.87], [-2.11, 3.66, 16.12], [-2.11, 6.09, 16.12], [0.0, 4.87, 17.37], [-2.11, 6.09, 18.64], [-2.11, 3.66, 19.89], [0.0, 4.87, 19.89], [-2.11, 6.09, 21.14], [0.0, 4.87, 22.41], [6.33, 3.65, 23.62], [-2.11, 6.09, 23.62], [0.0, 4.88, 24.84], [-2.12, 6.07, 26.05], [6.28, 3.65, 27.26], [-0.02, 4.88, 27.36], [-2.1, 6.1, 28.39], [6.33, 1.22, 7.46], [-0.0, 7.31, 8.71], [4.22, 2.44, 8.59], [6.33, 1.22, 9.88], [4.22, 2.44, 11.12], [4.22, 0.0, 12.36], [6.33, 1.22, 12.36], [4.22, 2.44, 13.61], [6.33, 1.22, 14.87], [4.22, 0.0, 16.12], [4.22, 2.44, 16.12], [6.33, 1.22, 17.37], [4.22, 2.44, 18.64], [4.22, 0.0, 19.89], [6.33, 1.22, 19.89], [4.22, 2.44, 21.14], [6.33, 1.22, 22.41], [4.22, 0.0, 23.61], [4.22, 2.44, 23.66], [6.33, 1.22, 24.88], [4.14, 2.5, 26.17], [0.03, 7.27, 27.17], [6.33, 1.22, 27.42], [4.16, 1.97, 28.7], [4.22, 4.88, 7.46], [2.11, 3.66, 8.71], [2.11, 6.09, 8.59], [4.22, 4.87, 9.88], [2.11, 6.09, 11.12], [2.11, 3.66, 12.36], [4.22, 4.87, 12.36], [2.11, 6.09, 13.61], [4.22, 4.87, 14.87], [2.11, 3.66, 16.12], [2.11, 6.09, 16.12], [4.22, 4.87, 17.37], [2.11, 6.09, 18.64], [2.11, 3.66, 19.89], [4.22, 4.87, 19.89], [2.11, 6.09, 21.14], [4.22, 4.87, 22.41], [2.11, 3.66, 23.61], [2.11, 6.09, 23.65], [4.22, 4.87, 24.84], [2.11, 5.98, 26.14], [2.12, 3.66, 27.73], [4.24, 4.91, 27.35], [2.48, 6.25, 28.64], [3.53, 6.03, 40.54], [6.34, 1.15, 39.59], [0.71, 1.15, 38.82], [3.52, 6.03, 37.59], [6.34, 1.16, 36.76], [0.71, 1.16, 35.72], [3.49, 6.06, 34.68], [6.33, 1.17, 33.68], [0.76, 1.19, 32.68], [3.43, 6.13, 31.8], [6.37, 1.16, 30.55], [1.42, 1.0, 29.79], [3.53, 1.15, 40.54], [2.12, 3.59, 39.59], [4.93, 3.59, 38.82], [3.52, 1.16, 37.59], [2.11, 3.6, 36.76], [4.93, 3.6, 35.72], [3.55, 1.16, 34.67], [2.12, 3.6, 33.78], [4.88, 3.62, 32.62], [3.64, 1.17, 31.77], [2.09, 3.6, 30.82], [4.62, 4.4, 29.75], [-0.69, 3.59, 40.54], [-2.1, 6.03, 39.59], [0.71, 6.03, 38.82], [-0.7, 3.6, 37.59], [-2.11, 6.03, 36.76], [0.71, 6.04, 35.72], [-0.7, 3.57, 34.67], [-2.13, 6.02, 33.93], [0.69, 5.97, 32.68], [-0.75, 3.49, 31.76], [-2.11, 6.04, 31.17], [0.21, 5.52, 29.77]], "relaxed_positions_A": [[2.11, 1.22, 7.46], [4.22, 7.31, 8.71], [-0.0, 2.44, 8.59], [2.11, 1.22, 9.88], [-0.0, 2.44, 11.12], [0.0, 0.0, 12.36], [2.11, 1.22, 12.36], [0.0, 2.44, 13.61], [2.11, 1.22, 14.87], [0.0, 0.0, 16.12], [0.0, 2.44, 16.12], [2.11, 1.22, 17.37], [0.0, 2.44, 18.64], [0.0, 0.0, 19.89], [2.11, 1.22, 19.89], [0.0, 2.44, 21.14], [2.11, 1.22, 22.41], [8.43, 0.01, 23.64], [0.0, 2.44, 23.66], [2.11, 1.23, 24.87], [0.12, 2.54, 26.19], [0.02, 0.09, 27.18], [2.12, 1.2, 27.38], [-0.4, 2.71, 28.71], [0.0, 4.88, 7.46], [6.33, 3.66, 8.71], [-2.11, 6.09, 8.59], [-0.0, 4.87, 9.88], [-2.11, 6.09, 11.12], [-2.11, 3.66, 12.36], [0.0, 4.87, 12.36], [-2.11, 6.09, 13.61], [0.0, 4.87, 14.87], [-2.11, 3.66, 16.12], [-2.11, 6.09, 16.12], [0.0, 4.87, 17.37], [-2.11, 6.09, 18.64], [-2.11, 3.66, 19.89], [0.0, 4.87, 19.89], [-2.11, 6.09, 21.14], [0.0, 4.87, 22.41], [6.33, 3.65, 23.64], [-2.11, 6.09, 23.62], [-0.0, 4.88, 24.86], [-2.12, 6.09, 26.06], [6.25, 3.65, 27.21], [-0.05, 4.87, 27.37], [-2.11, 6.13, 28.43], [6.33, 1.22, 7.46], [-0.0, 7.31, 8.71], [4.22, 2.44, 8.59], [6.33, 1.22, 9.88], [4.22, 2.44, 11.12], [4.22, 0.0, 12.36], [6.33, 1.22, 12.36], [4.22, 2.44, 13.61], [6.33, 1.22, 14.87], [4.22, 0.0, 16.12], [4.22, 2.44, 16.12], [6.33, 1.22, 17.37], [4.22, 2.44, 18.64], [4.22, 0.0, 19.89], [6.33, 1.22, 19.89], [4.22, 2.44, 21.14], [6.33, 1.22, 22.41], [4.22, 0.01, 23.64], [4.22, 2.44, 23.67], [6.32, 1.23, 24.92], [4.09, 2.51, 26.23], [0.04, 7.25, 27.18], [6.31, 1.23, 27.42], [4.17, 1.86, 28.79], [4.22, 4.88, 7.46], [2.11, 3.66, 8.71], [2.11, 6.09, 8.59], [4.22, 4.87, 9.88], [2.11, 6.09, 11.12], [2.11, 3.66, 12.36], [4.22, 4.87, 12.36], [2.11, 6.09, 13.61], [4.22, 4.87, 14.87], [2.11, 3.66, 16.12], [2.11, 6.09, 16.12], [4.22, 4.87, 17.37], [2.11, 6.09, 18.64], [2.11, 3.66, 19.89], [4.22, 4.87, 19.89], [2.11, 6.09, 21.14], [4.22, 4.87, 22.41], [2.11, 3.66, 23.65], [2.11, 6.09, 23.66], [4.21, 4.87, 24.87], [2.12, 5.95, 26.2], [2.12, 3.67, 27.87], [4.23, 4.94, 27.37], [2.56, 6.34, 28.74], [3.51, 5.94, 40.67], [6.33, 1.07, 39.71], [0.7, 1.07, 38.94], [3.51, 5.95, 37.71], [6.32, 1.08, 36.88], [0.69, 1.08, 35.84], [3.46, 6.04, 34.7], [6.31, 1.17, 33.74], [0.74, 1.16, 32.84], [3.45, 6.14, 31.84], [6.36, 1.19, 30.71], [1.43, 1.1, 29.83], [3.51, 1.07, 40.67], [2.11, 3.51, 39.71], [4.92, 3.51, 38.94], [3.51, 1.08, 37.71], [2.1, 3.51, 36.88], [4.91, 3.52, 35.84], [3.51, 1.07, 34.7], [2.15, 3.56, 33.84], [4.92, 3.64, 32.75], [3.63, 1.2, 31.85], [2.12, 3.67, 30.95], [4.67, 4.38, 29.78], [-0.71, 3.51, 40.67], [-2.11, 5.94, 39.71], [0.7, 5.94, 38.94], [-0.71, 3.51, 37.71], [-2.12, 5.95, 36.88], [0.69, 5.95, 35.84], [-0.66, 3.53, 34.74], [-2.14, 5.95, 34.02], [0.66, 5.91, 32.82], [-0.72, 3.5, 31.84], [-2.07, 6.1, 31.28], [0.22, 5.48, 29.79]], "largest_force_eV_per_A": 0.025}, "run_times": ["structure search with the learned potential PET-MAD and D3 (132 atoms): 169 s on 16 vCPUs (AMD EPYC).", "r²SCAN+rVV10 potentials and edges of a bulk crystal in our DFT code (8 atoms): 4 s on 16 vCPUs (AMD EPYC).", "HSE06 band edges of a bulk crystal in our DFT code (8 atoms): 5 s on 16 vCPUs (AMD EPYC).", "r²SCAN+rVV10 relaxation of a slab in our DFT code, 5 runs (36 to 132 atoms): 35 to 184 s each on 16 vCPUs (Intel Xeon).", "r²SCAN+rVV10 single point of a slab in our DFT code, 5 runs (36 to 132 atoms): 38 to 145 s each on 16 vCPUs (Intel Xeon)."]}